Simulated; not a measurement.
{"reaction": "Al(CH3)2Cl + Al(C2H5)3 → Al(C2H5)(CH3)2 + Al(C2H5)2Cl", "what": "Exchange of ligands in the gas: Cl on Al changes places with C2H5 on the Al of Al(C2H5)3.", "about": "One reaction of two uncharged molecules in the gas. The first is a precursor for atomic layer or chemical vapour deposition, a fragment of one or the product of its earlier exchanges, and the other a co-reactant, etchant, by-product or radical that it may meet. Such reactions run where doses overlap, and are only analogues of those on a surface. The reaction was listed by rule, so the same pair may react faster in another way, and its molecules may never have been made. Each is taken as a monomer, though some, such as BH3 and many of Al's, dimerise. Formulas show which atoms are joined, and no multiple bonds.", "method": {"program": "PySCF 2.15.1, in Gaussian basis sets with density fitting. Elements beyond Kr have scalar-relativistic core potentials, and lighter ones no relativity.", "search": "The learned potential OrbMol-v2 searched each molecule's shapes, conformers and spins. It sought the path from random guesses with the bonds half made, and by drawing the free molecules together, and followed each saddle down on both sides. Isomers of one complex are taken to interconvert freely.", "structures": "The lowest few forms of each molecule and the lowest path's saddles were relaxed in ωB97X-D3(BJ), in def2-TZVP with def2-SVP on C and H. So were that path's intermediates, and the reactants' complex and the deepest one where the potential binds them by over 34 kJ/mol, in one whole spin. That functional also gave the harmonic vibrations (by finite differences), the dipoles, the Mayer bond orders and the Hirshfeld charges, whose free atoms are spherical, spin-restricted Hartree–Fock ones.", "energies": "Single points on those structures in def2-TZVPD, with no counterpoise correction. ωB97M-V is the main method, and each molecule has the spin that is lowest in it. Open shells are unrestricted, and so is a singlet saddle, pair's complex or molecule with a partly filled d shell, where ωB97X-D3(BJ) finds that lower. Those states were tested for stability only in that functional, from which the others start. The d⁰ molecules of Cr, Ru and Os were tested too, unless a doubt says otherwise, but are taken as open shells only where all four functionals prefer that by 8 kJ/mol or more, since exact exchange favours it. Other singlet molecules are restricted and untested. r²SCAN has no exact exchange, and usually puts barriers too low. Spin–orbit coupling is left out, but for the levels of free O, OH and halogen atoms, which are from separate first-order PBE0 runs in our DFT code.", "CCSD(T)": "On restricted Hartree–Fock orbitals with a frozen core, in def2-TZVPP, plus MP2's change on going to def2-QZVPP. It isn't extrapolated to a complete basis. Transition metals' outer s and p shells, and the d shells of Ga to Br and In to I, are correlated in these valence bases with no counterpoise correction, which overbinds their saddles and complexes (by up to 26 kJ/mol, or 39%, in a few tests in MP2).", "thermal_terms": "Ideal gases at 1 bar, of rigid rotors with unscaled harmonic vibrations, each in one conformer. The entropy of modes under about 100 cm⁻¹ is damped by Grimme's formula. All the methods share these terms.", "rates": "Transition-state theory from the free reactants over each saddle, with Eckart's tunnelling. That is in series with their meeting, as hard spheres 5 Å across, and with the products' parting, by detailed balance with such a meeting (or for a single product, with its falling apart at kT/h). They're forward rates, in the limit of high pressure, with any complex in a steady state. An error of 10 kJ/mol changes one eightfold at 300 °C. The shared entropies' error can be tenfold too, and isn't in the spread."}, "known_errors": ["Against measurements on small molecules, ωB97M-V missed three of our five marks. Its reaction enthalpies are off by 7 kJ/mol on average (8%) in 27 cases with no transition metal, which passed, and by 20 (24%) in 14 with one, which missed. Its 16 rates of abstraction are off threefold on average, which passed. Its 12 other rates are off twentyfold, and their changes between like cases by 106%, which missed. The worst are its only two of transition metals: Ti(NMe2)4 with NH3 is ten million times too slow, for no known reason, and Fe(CO)4 with H2, which changes spin, 20,000 times too fast. Its 20 activation energies are off by 7 kJ/mol (42%), which missed. In that order CCSD(T), which lacks that Ti case, is off by 6%, 16%, elevenfold, eightfold and 21%. Four more cases have no calculated rate. Nearly all the rates are of silanes and germanes, and none is of Mo, W, Ru, Rh or Ir, nor of an exchange between centres, a silylation, an addition to an oxo or a transfer of O.", "In 47 random cases with a rate, most of them small, a separate search from other random starts gave one over ten times higher in 1 (2%), by 300,000 times, and over ten times lower in 2.", "DFT refines only the potential's lowest saddle for a stage, unless that fails. "], "molecules": {"Al(CH3)2Cl": {"spin": "singlet", "reacting_bonds": ["Al–Cl 2.11 Å, order 1.14"], "charges_e": ["Al +0.58"], "dipole_D": 2.18, "symmetry_number": 2}, "Al(C2H5)3": {"spin": "singlet", "reacting_bonds": ["Al–C 1.96 Å, order 1.03"], "charges_e": ["Al +0.57"], "dipole_D": 0.0, "symmetry_number": 3}, "Al(C2H5)(CH3)2": {"spin": "singlet", "reacting_bonds": ["Al–C 1.96 Å, order 1.01"], "charges_e": ["Al +0.58"], "dipole_D": 0.1, "symmetry_number": 1}, "Al(C2H5)2Cl": {"spin": "singlet", "reacting_bonds": ["Al–Cl 2.11 Å, order 1.14"], "charges_e": ["Al +0.56"], "dipole_D": 2.16, "symmetry_number": 2}}, "reaction_enthalpy_at_298_K_kJ_mol": {"ωB97M-V": -1.3, "PW6B95-D3(BJ)": -1.8, "PBE0-D3(BJ)": -1.3, "r²SCAN-D4": -1.1, "CCSD(T)": -1.0, "range": "0.8 kJ/mol, of values near zero", "signs": "too near zero to tell"}, "of_which_zero_point_kJ_mol": 0.6, "reaction_entropy_at_298_K_J_mol_K": 6.7, "ωB97M-V_reaction_free_energy_at_1_bar_kJ_mol": {"100 °C": -3.9, "200 °C": -4.7, "300 °C": -5.5, "400 °C": -6.4}, "paths": [{"whole_spin": "singlet", "tries": 100, "path": "The lowest found. A lower one may exist.", "stages": [{"no_barrier": "On the potential the free reactants can fall together into an intermediate with both the old and the new bonds with no barrier. ωB97X-D3(BJ) single points at 22 places on that approach, from +4 to -136 kJ/mol over those molecules in their lowest spins, show none over 4 kJ/mol, though one between two of them wouldn't show, and that functional and basis tend to bind more than ωB97M-V does."}, {"no_barrier": "On the potential the free products can fall together into an intermediate with both the old and the new bonds with no barrier. ωB97X-D3(BJ) single points at 16 places on that approach, from +4 to -137 kJ/mol over those molecules in their lowest spins, show none over 4 kJ/mol, though one between two of them wouldn't show, and that functional and basis tend to bind more than ωB97M-V does."}], "lowest_complexes_found": [{"what": "the products' complex", "enthalpy_over_the_free_reactants_at_298_K_kJ_mol": {"ωB97M-V": -105.1, "PW6B95-D3(BJ)": -111.7, "PBE0-D3(BJ)": -111.8, "r²SCAN-D4": -109.6, "range": "6.7 kJ/mol, 6% of their mean size", "signs": "agree"}, "entropy_at_298_K_J_mol_K": -203.9, "parting": ["Al–Cl 2.29 Å, order 0.61", "Al–C 3.81 Å, order 0.00"], "forming": ["Al–C 1.95 Å, order 1.08", "Al–Cl 2.30 Å, order 0.61"], "other_bonds_between_the_two": ["Al–Al 2.78 Å, order 0.12", "C–Al 2.12 Å, order 0.62"], "charge_on_the_first_reactants_atoms_e": 0.12}, {"what": "an intermediate with both the old and the new bonds", "enthalpy_over_the_free_reactants_at_298_K_kJ_mol": {"ωB97M-V": -100.4, "PW6B95-D3(BJ)": -107.4, "PBE0-D3(BJ)": -106.9, "r²SCAN-D4": -104.8, "range": "7.0 kJ/mol, 7% of their mean size", "signs": "agree"}, "entropy_at_298_K_J_mol_K": -199.7, "parting": ["Al–Cl 2.29 Å, order 0.63", "Al–C 2.13 Å, order 0.58"], "forming": ["Al–C 2.15 Å, order 0.56", "Al–Cl 2.31 Å, order 0.59"], "other_bonds_between_the_two": ["Al–H 2.04 Å, order 0.13"], "charge_on_the_first_reactants_atoms_e": -0.03}, {"what": "the reactants' complex", "enthalpy_over_the_free_reactants_at_298_K_kJ_mol": {"ωB97M-V": -89.1, "PW6B95-D3(BJ)": -96.2, "PBE0-D3(BJ)": -98.6, "r²SCAN-D4": -98.1, "range": "9.5 kJ/mol, 10% of their mean size", "signs": "agree"}, "entropy_at_298_K_J_mol_K": -211.8, "parting": ["Al–Cl 2.13 Å, order 1.12", "Al–C 2.16 Å, order 0.55"], "forming": ["Al–C 2.10 Å, order 0.58", "Al–Cl 3.71 Å, order 0.00"], "other_bonds_between_the_two": ["Al–Al 2.53 Å, order 0.23", "C–Al 2.15 Å, order 0.59"], "charge_on_the_first_reactants_atoms_e": -0.05}]}], "rates": {"no_saddle": "The methods enter only by the reaction's free energy, so their agreement says nothing of the rate's error.", "°C": [100, 200, 300, 400], "log10_rate_constant_cm3_per_molecule_and_s": {"hard spheres": [-9.6, -9.6, -9.5, -9.5]}, "ωB97M-V_log10_chance_per_collision": [-0.1, -0.1, -0.1, -0.1], "ωB97M-V_limited_at_300_°C_by": "the reactants' meeting, so this is only a ceiling, and the need to line up can make the real rate far lower"}, "run_times": ["search over shapes, conformers and spins, with the learned potential OrbMol-v2, 4 runs (10 to 22 atoms): 28 to 98 s each on 4 vCPUs (AMD EPYC).", "ωB97X-D3(BJ) relaxations and vibrations, and single points in four functionals, in PySCF, 2 runs (10 to 16 atoms): 141 to 486 s each on 4 vCPUs (AMD EPYC).", "ωB97X-D3(BJ) relaxations and vibrations, and single points in four functionals, in PySCF, 2 runs (16 to 22 atoms): 462 to 856 s each on 8 vCPUs (AMD EPYC).", "search for a reaction's path, with the learned potential OrbMol-v2 (32 atoms): 1,527 s on 16 vCPUs (AMD EPYC).", "ωB97X-D3(BJ) single points along a path, in PySCF, 2 runs (32 atoms): 312 to 497 s each on 16 vCPUs (AMD EPYC, Intel Xeon).", "ωB97X-D3(BJ) relaxation of a complex, its vibrations, and single points in four functionals, in PySCF, 3 runs (32 atoms): 2,517 to 2,660 s each on 16 vCPUs (AMD EPYC).", "CCSD(T) in a triple-zeta basis, and MP2 in that and a quadruple-zeta one, in PySCF (10 atoms): 167 s on 8 vCPUs (AMD EPYC).", "CCSD(T) in a triple-zeta basis, and MP2 in that and a quadruple-zeta one, in PySCF (22 atoms): 1,993 s on 32 vCPUs (AMD EPYC).", "CCSD(T) in a triple-zeta basis, and MP2 in that and a quadruple-zeta one, in PySCF, 2 runs (16 atoms): 735 to 795 s each on 16 vCPUs (AMD EPYC)."]}